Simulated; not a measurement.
{"formula": "Cs3NiH5", "space_group": "P4/mbm", "property": "Bader charges", "method": {"name": "r²SCAN, with Bader's analysis of the density", "program": "our DFT code", "known_error": "In our tests on over 100 crystals, our DFT code's and VASP's mean charges of an element differed by 0.01 e in the median, and by about 0.3 e at most, in perchlorates, where our DFT code's match a calculation with all the electrons."}, "notes": ["Sites are numbered by element in the order of the structure's list, and are given only where an element's atoms differ by 0.05 e or more.", "A Bader charge is not an oxidation state: in a salt it's usually smaller, and in an alloy it also counts how the atoms share the space.", "Our own script averages the atoms' charges, and gives any maximum of the density on a bond between two like atoms of a non-metal or metalloid to those atoms.", "The remaining notes are on the crystal's structure and ground state.", "The gap in r²SCAN is typically 20 to 30% too narrow, by our tests."], "structure": {"cell": {"a": 8.05, "c": 6.176}, "sites": [["Cs", "2a", 0, 0, 0], ["Cs", "4h", 0.1817, 0.6817, 0.5], ["Ni", "2d", 0, 0.5, 0], ["H", "2b", 0, 0, 0.5], ["H", "8k", 0.4042, 0.9042, 0.1739]], "relaxed_in": "r²SCAN", "starting_structure": "a guess, made by putting other elements into a known structure and scaling its cell"}, "values": {"mean_charges_e": {"Cs": 0.78, "Ni": 0.21, "H": -0.51}, "charges_of_unlike_sites_e": {"H1": -0.74, "H2": -0.45}, "mean_basin_volumes_Å3": {"Cs": 38.8, "Ni": 20.9, "H": 12.6}}, "ground_state": {"method": "r²SCAN", "program": "our DFT code", "energy_above_hull_meV_per_atom": 13, "magnetic_order": "none"}, "run_times": {"this_property": ["Our DFT code, r²SCAN single point with Bader charges (18 atoms, 96 k-points): 24 s on 4 vCPUs (Intel Xeon)."]}}